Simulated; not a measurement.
{"formula": "CsRaSiO3(OH)", "space_group": "P2_1", "property": "effective masses", "method": {"name": "r²SCAN without spin–orbit coupling or phonons, as the bare bands' conductivity masses, averaged over each edge's carriers at 300 K", "program": "The DFT code and BoltzTraP2 26.3.1"}, "notes": ["A carrier's mass is the harmonic mean over directions.", "The distance to the next band is the least at one k-point, among the states within 0.1 eV of the edge.", "The remaining notes are on the crystal's structure and ground state.", "Nearly all the compounds of Ra from which the hull is built are copies of like elements' compounds, so a missing competing phase is likelier than usual.", "The gap in r²SCAN is typically 20 to 30% too narrow, by our tests."], "caution": "Some of these results are doubtful; see the notes after them.", "values": {"electron_mass_mₑ": 0.42, "electron_masses_by_direction_mₑ": {"at 2° from a": 0.38, "along b": 0.42, "at 2° from the normal to the ab plane": 0.47}, "electron_density_of_states_mass_mₑ": 0.41, "effective_density_of_conduction_states_at_300_K_per_cm3": 6.7e+18, "conduction_bottom_at": "Γ", "distance_to_the_next_conduction_band_eV": 0.87, "hole_mass_mₑ": 4.9, "hole_masses_by_direction_mₑ": {"at 19° from c": 2.8, "at 19° from the normal to the bc plane": 6.0, "along b": 12}, "hole_density_of_states_mass_mₑ": 4.9, "effective_density_of_valence_states_at_300_K_per_cm3": 2.8e+20, "valence_top_at": "Γ", "distance_to_the_next_valence_band_eV": 0.0}, "structure": {"cell": {"a": 6.084, "b": 8.356, "c": 6.13, "beta": 117.49}, "sites": [["Cs", "2a", 0.2136, 0, 0.3522], ["Ra", "2a", 0.5022, 0.728, 0.0111], ["H", "2a", 0.0494, 0.7082, 0.468], ["Si", "2a", 0.1241, 0.4695, 0.319], ["O", "2a", 0.1734, 0.9741, 0.8564], ["O", "2a", 0.1939, 0.6479, 0.4793], ["O", "2a", 0.2007, 0.3329, 0.5317], ["O", "2a", 0.2832, 0.4647, 0.1679]], "relaxed_in": "r²SCAN", "starting_structure": "a guess, made by putting other elements into another crystal's structure, with its cell estimated from like compounds, by learned potentials and a fit to DFT's volumes"}, "ground_state": {"method": "r²SCAN", "program": "dft", "energy_above_hull_meV_per_atom": 47, "magnetic_order": "none"}, "notes_on_the_results": {"notes": ["The remaining notes are on the crystal's structure and ground state.", "The crystal's relaxation moved far from the starting structure."], "on_the_method": {"known_error": "We have no test on bands as narrow as its holes', whose masses depend strongly on the functional, and whose real carriers often hop as small polarons, while in our tests the electrons' masses of 12 semiconductors were 8% off HSE06's."}}, "run_times": {"this_property": ["r²SCAN single point with band energies, 6 runs (16 atoms, 45 k-points): from 16 s (bands at 145 k-points) to 66 s (bands at 320 k-points) on 16 vCPUs, summing to 4.0 min.", "BoltzTraP2, band interpolation and Boltzmann transport (16 atoms, 6 bands, 490 irreducible k-points): 25 s on 4 vCPUs (AMD EPYC).", "Together these used 66 vCPU-minutes."]}}